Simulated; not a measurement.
{"subject": "Segregation of V to the Σ5 (310)[001] symmetric tilt boundary of Mo (bcc)", "series": ["Guests at the Σ5 (310)[001] symmetric tilt boundary of Mo (bcc), in which the guest changes", "V at the grain boundaries of Mo (bcc), in which the boundary changes", "V at the Σ5 (310)[001] symmetric tilt boundary of bcc metals, in which the host changes"], "method": "Plane-wave PAW r²SCAN, at a cutoff of 450 eV, with no spin–orbit coupling, zero-point energy or entropy. The periodic cell has 130 sites and one guest for every 0.78 nm² of the boundary, 9.3 Å from its images. Its size is fixed, and its second boundary, whose atoms are held, is 13.2 Å away. The learned potential PET-MAD proposed forms at the boundary from 19 starts. r²SCAN relaxed 6 of those forms, mostly the likeliest to be lowest. The perfect crystal, in a cell of 128 sites, was searched likewise. The starts had the guest both on sites and in holes, and an atom that it replaces goes to the perfect crystal. A guest beside a vacancy wasn't tried, and a large one may lie lower there. Relaxations ran to 0.015 eV/Å, looser than the program's default, on 5 k-points with a Gaussian smearing of 0.25 eV. Each energy is a single point on 26 k-points, at a smearing of 0.15 eV, with a search for lower electronic states, extrapolated to no smearing. In those the program solves a few k-points and interpolates to the rest, which isn't its default, and the search's trials take a coarser mesh. The other cells' meshes are about as dense. The other methods are such single points on r²SCAN's lowest structures, scaled to their own volume of Mo: PBEsol (360 eV, lengths × 0.9932) and RPBE (360 eV, lengths × 1.008). Neighbours are an element's atoms up to 1.25 times as far as its nearest. A segregation energy is a form's energy less that of the guest's lowest form in the perfect crystal, so a negative one means that the boundary binds it. Whether the guest would dissolve or precipitate isn't tested.", "known_errors": "In our tests on 14 cases in metals, twice the area moved the lowest segregation energy by 0.04 eV on average (6% of the mean size, and at most 0.20 eV), and the change in the work of separation by 0.05 eV on average (5% of the mean size, and at most 0.39 eV). Harder searches on other potentials found a form over 0.05 eV lower, in the bulk or at the boundary, in none of 40 random cases, and on the faces in 1 of 40.", "lab_check": "This sort missed its lab check, of segregation energies in metals. Differences between guests' enthalpies in one metal were off by 0.43 eV, or 139% of their measured size. The median of three of our higher-energy boundaries stood for a polycrystal. Ours is the lowest site's energy at 0 K, while a measurement is made hot, and averages over many sites.", "clean_boundary": {"method": "r²SCAN", "crystal": "bcc", "sigma": 5, "disorientation_deg": 36.87, "energy_J_m2": 1.835, "excess_volume_A": 0.24, "work_of_separation_J_m2": 4.91, "roomiest_hole_radius_A": 2.19, "roomiest_hole_radius_in_the_bulk_A": 1.76, "repeat_in_coincidence_cells": 1, "found_by": "A search of 1,734 trials on interatomic potentials, ranked by the learned PET-MAD, varied the grains' slide, the boundary's number of atoms and its repeat, at the crystal's composition. r²SCAN relaxed the lowest candidates, and this is the lowest of those that ended soundly, or the simplest that ties with it."}, "in_the_perfect_crystal": [{"form": "in place of Mo", "r²SCAN": {"site_without_the_guest": {"neighbours": "14 Mo at a mean 2.91 Å", "Voronoi_volume_A3": 15.6}, "guest_to_neighbours_A": {"Mo": [2.71, 2.71, 2.71, 2.71, 2.71, 2.71, 2.71, 2.71, 3.14, 3.14, 3.14, 3.14, 3.14, 3.14]}, "guest_Voronoi_volume_A3": 15.4, "largest_move_of_the_host_A": 0.02, "guest_Bader_charge_e": 0.74, "guest_Hirshfeld_moment_muB": 0.0}, "PBEsol": {"guest_Hirshfeld_moment_muB": 0.0}, "RPBE": {"guest_Hirshfeld_moment_muB": 0.0}}], "at_the_boundary": [{"form": "in place of Mo, 3.1 Å from the plane (the tightest site)", "such_places_per_nm2": 12.74, "r²SCAN": {"site_without_the_guest": {"neighbours": "13 Mo at a mean 2.88 Å", "Voronoi_volume_A3": 15.6}, "guest_to_neighbours_A": {"Mo": [2.61, 2.69, 2.7, 2.7, 2.71, 2.71, 2.73, 2.73, 3.12, 3.13, 3.14, 3.14, 3.16]}, "guest_Voronoi_volume_A3": 15.3, "largest_move_of_the_host_A": 0.03, "guest_Bader_charge_e": 0.73, "guest_Hirshfeld_moment_muB": 0.0, "segregation_energy_eV": 0.05}, "PBEsol": {"guest_Hirshfeld_moment_muB": 0.0}, "RPBE": {"guest_Hirshfeld_moment_muB": 0.0}}, {"form": "in place of Mo, 1.2 Å from the plane", "such_places_per_nm2": 12.74, "r²SCAN": {"site_without_the_guest": {"neighbours": "11 Mo at a mean 2.87 Å", "Voronoi_volume_A3": 16.4}, "guest_to_neighbours_A": {"Mo": [2.5, 2.57, 2.59, 2.62, 2.71, 2.74, 3.06, 3.07, 3.1]}, "guest_Voronoi_volume_A3": 15.9, "largest_move_of_the_host_A": 0.06, "guest_Bader_charge_e": 0.68, "guest_Hirshfeld_moment_muB": 0.0, "segregation_energy_eV": 0.06}}, {"form": "in place of Mo, 2.1 Å from the plane", "such_places_per_nm2": 12.74, "r²SCAN": {"site_without_the_guest": {"neighbours": "13 Mo at a mean 2.90 Å", "Voronoi_volume_A3": 16.0}, "guest_to_neighbours_A": {"Mo": [2.61, 2.62, 2.68, 2.69, 2.7, 2.71, 2.76, 3.01, 3.1, 3.11, 3.13, 3.14, 3.15]}, "guest_Voronoi_volume_A3": 15.7, "largest_move_of_the_host_A": 0.05, "guest_Bader_charge_e": 0.68, "guest_Hirshfeld_moment_muB": 0.0, "segregation_energy_eV": 0.14}}, {"form": "in place of Mo, on the plane (the roomiest site)", "such_places_per_nm2": 6.37, "r²SCAN": {"site_without_the_guest": {"neighbours": "12 Mo at a mean 2.95 Å", "Voronoi_volume_A3": 17.3}, "guest_to_neighbours_A": {"Mo": [2.56, 2.56, 2.61, 2.62, 3.01, 3.01, 3.05, 3.06, 3.15, 3.15]}, "guest_Voronoi_volume_A3": 17.0, "largest_move_of_the_host_A": 0.04, "guest_Bader_charge_e": 0.69, "guest_Hirshfeld_moment_muB": 0.0, "segregation_energy_eV": 0.25}}, {"form": "interstitial, 0.4 Å from the plane", "such_places_per_nm2": 12.74, "r²SCAN": {"nearest_site_of_the_clean_cell_A": 1.17, "guest_to_neighbours_A": {"Mo": [2.24, 2.35, 2.46, 2.61, 2.63, 2.74]}, "guest_Voronoi_volume_A3": 14.2, "largest_move_of_the_host_A": 1.12, "guest_Bader_charge_e": 0.5, "guest_Hirshfeld_moment_muB": 0.0, "segregation_energy_eV": 1.84}}, {"form": "interstitial, 0.2 Å from the plane", "such_places_per_nm2": 6.37, "r²SCAN": {"nearest_site_of_the_clean_cell_A": 1.7, "guest_to_neighbours_A": {"Mo": [2.26, 2.32, 2.43, 2.5, 2.56, 2.66, 2.73, 2.76, 2.81]}, "guest_Voronoi_volume_A3": 12.9, "largest_move_of_the_host_A": 0.58, "guest_Bader_charge_e": 0.35, "guest_Hirshfeld_moment_muB": 0.0, "segregation_energy_eV": 1.99}}], "lowest_form": {"segregation_energy_eV": {"r²SCAN": 0.05, "PBEsol": 0.05, "RPBE": 0.05}, "agreement": "In r²SCAN, PBEsol and RPBE the value is within 0.05 eV of zero."}, "cohesion": {"method": "The cell is parted at the weakest cut that was found for the clean boundary (others may be as weak) by 13 Å of vacuum, with a dipole correction, and relaxed. The change in the work of separation is the guest's energy on the faces less that in its lowest form at the boundary (Rice and Wang's measure), so a positive one strengthens it and a negative one embrittles it. This is ideal brittle parting, with no plasticity, and it matters only as far as the guest gathers there. r²SCAN relaxed 4 of the potential's forms on the faces.", "lab_check": "This sort passed its lab check, of the sign of a guest's effect on cohesion in metals. Most of those measurements are loose, and the size of the change is unchecked.", "with_the_guest_in_its_lowest_form_on_or_just_under_either_face": {"form": "in place of Mo, 2.8 Å beneath the outermost plane of a face", "r²SCAN": {"site_without_the_guest": {"neighbours": "14 Mo at a mean 2.89 Å", "Voronoi_volume_A3": 15.5}, "guest_to_neighbours_A": {"Mo": [2.69, 2.69, 2.7, 2.7, 2.7, 2.7, 2.74, 2.74, 2.92, 3.1, 3.13, 3.14, 3.14, 3.14]}, "guest_Voronoi_volume_A3": 15.2, "largest_move_of_the_host_A": 0.04, "guest_Bader_charge_e": 0.78, "guest_Hirshfeld_moment_muB": 0.0, "change_in_work_function_eV": -0.01, "segregation_energy_eV": -0.03}, "PBEsol": {"guest_Hirshfeld_moment_muB": 0.0}, "RPBE": {"guest_Hirshfeld_moment_muB": 0.0}, "change_in_work_of_separation_eV_per_guest": {"r²SCAN": -0.08, "PBEsol": -0.07, "RPBE": -0.07}, "at_this_coverage": {"r²SCAN": {"J_m2": -0.02, "percent_of_the_clean_work": -0.3}}, "agreement": "The methods agree on the sign. In r²SCAN, PBEsol and RPBE it lowers the work of separation of the boundary. They span 0.01 eV, or 12% of the largest."}, "with_the_guest_left_where_that_cut_finds_it": "the same form"}, "structure": {"about": "The lowest form at the boundary, relaxed in r²SCAN, in Å, from the guest outwards. The boundary is normal to z.", "cell": [[7.877, 4.982, 0.0], [-7.877, 4.982, 0.0], [0.0, 0.0, 26.391]], "atoms": "V 0.00 0.00 0.00; Mo 1.48 -1.00 1.90; Mo -1.54 1.96 1.00; Mo -1.56 0.98 -1.97; Mo 1.58 0.98 -1.97; Mo -1.64 -1.01 1.91; Mo 1.58 1.96 1.00; Mo -1.56 -2.00 -1.00; Mo 1.57 -2.00 -0.99; Mo 0.01 2.96 -0.99; Mo 0.01 -1.00 -2.96; Mo -3.14 0.00 0.01; Mo 3.14 0.00 0.01; Mo 0.02 -3.00 1.00; Mo 0.33 1.01 3.10; Mo -2.81 1.02 3.11; Mo -0.08 3.96 1.92; Mo -3.14 2.97 -1.00; Mo -3.14 -1.01 -2.97; Mo 0.01 1.97 -3.98; Mo 3.16 2.97 -1.00; Mo 3.16 -1.01 -2.97; Mo 0.01 -4.00 -1.98; Mo -0.82 -1.03 4.30; Mo 3.48 1.01 3.11; Mo 2.33 -1.03 4.30; Mo 4.64 -1.02 1.92; Mo -1.24 -3.96 3.11; Mo -4.71 1.97 1.01; Mo -1.57 3.97 -2.97; Mo 1.58 3.97 -2.97; Mo -4.72 0.99 -1.98; Mo -1.57 -0.02 -4.97; Mo 1.58 -0.01 -4.97; Mo 4.74 0.99 -1.98; Mo -1.57 -3.01 -3.98; Mo 1.58 -3.01 -3.98; Mo 4.75 1.97 1.01; Mo -4.81 -1.02 1.92; Mo -3.14 1.97 -3.98; Mo 3.15 1.97 -3.98; Mo -0.92 1.96 5.22; Mo 0.76 3.96 4.31; Mo -3.96 -1.03 4.30; Mo 2.23 1.96 5.22; Mo 0.65 -3.02 5.23; Mo 0.67 -0.01 6.22; Mo 0.01 -2.00 -5.96; Mo 6.30 0.00 0.01; Mo -6.30 0.00 0.01; Mo -2.50 -3.02 5.23; Mo -2.48 -0.01 6.22; Mo -5.97 1.02 3.11; Mo -1.57 2.98 -5.96; Mo 1.58 2.98 -5.96; Mo -4.72 -0.01 -4.97; Mo 4.73 -0.02 -4.97; Mo -4.07 1.96 5.22; Mo -3.14 -2.00 -5.96; Mo 0.01 4.97 -4.97; Mo 0.00 0.97 -6.96; Mo 3.16 -2.00 -5.96; Mo 5.49 -1.03 4.31; Mo 3.82 -0.01 6.22; Mo -0.91 -2.02 7.23; Mo 3.15 0.97 -6.96; Mo -3.15 0.97 -6.96; Mo 2.24 -2.02 7.23; Mo 0.67 2.96 7.23; Mo -1.56 -1.00 -7.96; Mo 1.59 -1.00 -7.96; Mo -2.49 2.96 7.23; Mo -0.91 0.98 8.21; Mo -5.63 -0.01 6.22; Mo -4.06 -2.02 7.23; Mo 2.24 0.98 8.21; Mo 0.02 3.98 -7.96; Mo 0.67 -4.00 8.22; Mo -4.06 0.98 8.21; Mo 1.49 1.99 -8.88; Mo -1.66 1.99 -8.88; Mo 0.67 -1.01 9.21; Mo -4.71 -1.00 -7.96; Mo 4.74 -1.00 -7.96; Mo 6.97 -0.01 6.22; Mo -0.09 -2.99 -8.88; Mo 6.30 0.97 -6.96; Mo -6.30 0.97 -6.96; Mo -2.48 -1.01 9.21; Mo 3.06 -2.99 -8.88; Mo 5.39 0.98 8.22; Mo 3.82 -1.01 9.21; Mo -0.91 3.97 9.21; Mo 0.34 -0.05 -10.08; Mo 4.64 1.99 -8.88; Mo 0.67 1.97 10.22; Mo -2.81 -0.05 -10.08; Mo 3.49 -0.05 -10.08; Mo -0.91 -3.01 10.22; Mo -2.48 1.97 10.22; Mo -5.64 -1.01 9.21; Mo 2.24 -3.01 10.22; Mo 3.82 1.97 10.22; Mo -0.91 -0.02 11.21; Mo 2.24 -0.02 11.21; Mo -0.82 1.99 -11.27; Mo 2.33 1.99 -11.27; Mo 0.76 -2.99 -11.27; Mo -5.97 -0.05 -10.08; Mo -2.39 -2.99 -11.27; Mo -4.06 -0.02 11.21; Mo 6.64 -0.05 -10.08; Mo -3.97 1.99 -11.27; Mo -0.92 -1.00 -12.19; Mo 0.67 -2.00 12.20; Mo 2.23 -1.00 -12.19; Mo 5.39 -0.02 11.21; Mo -0.91 2.98 12.20; Mo -2.48 -2.00 12.20; Mo 2.24 2.98 12.20; Mo 0.66 3.98 -12.19; Mo -4.07 -1.00 -12.19; Mo 3.82 -2.00 12.20; Mo 0.67 0.97 -13.19; Mo -7.21 -0.02 11.21; Mo 5.38 -1.00 -12.19; Mo -2.48 0.97 -13.19; Mo 3.82 0.97 -13.19; Mo -0.90 -4.01 -13.19; Mo -5.63 0.97 -13.19"}, "run_times": ["relaxations with the learned potential PET-MAD, which propose the guest's sites, 3 runs (128 to 130 atoms): 73 to 114 s each on 16 vCPUs (AMD EPYC).", "r²SCAN relaxation, 7 runs (128 to 130 atoms): 177 to 2,154 s each on 8 vCPUs (AMD EPYC, AMD EPYC 9755, Intel Xeon).", "r²SCAN relaxation, 8 runs (128 to 131 atoms): 349 to 1,428 s each on 16 vCPUs (AMD EPYC, AMD EPYC 9755, Intel Xeon).", "r²SCAN single point, with a search for lower electronic states, in the DFT code, 3 runs (128 to 130 atoms): 340 to 729 s each on 16 vCPUs (AMD EPYC, AMD EPYC 9755).", "PBEsol stresses of the perfect crystal, for its lattice, in the DFT code (1 atoms): 5 s on 16 vCPUs (AMD EPYC).", "PBEsol single point, with a search for lower electronic states, in the DFT code (128 atoms): 242 s on 16 vCPUs (Intel Xeon).", "PBEsol single point, with a search for lower electronic states, in the DFT code, 3 runs (128 to 130 atoms): 20 to 29 s each on one H200.", "RPBE stresses of the perfect crystal, for its lattice, in the DFT code (1 atoms): 4 s on 16 vCPUs (AMD EPYC).", "RPBE single point, with a search for lower electronic states, in the DFT code (128 atoms): 382 s on 16 vCPUs (Intel Xeon).", "RPBE single point, with a search for lower electronic states, in the DFT code, 3 runs (128 to 130 atoms): 15 to 31 s each on one H200.", "r²SCAN single point, with a search for lower electronic states, in the DFT code, 8 runs (130 to 131 atoms): 29 to 58 s each on one H100.", "PBEsol single point, with a search for lower electronic states, in the DFT code, 2 runs (130 atoms): 24 to 40 s each on one H100.", "RPBE single point, with a search for lower electronic states, in the DFT code, 2 runs (130 atoms): 28 to 30 s each on one H100.", "r²SCAN relaxation, 5 runs (130 atoms): 15 to 46 s each on one H100.", "r²SCAN single point, with a search for lower electronic states, in the DFT code (130 atoms): 69 s on one H200."]}